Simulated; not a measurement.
{"material": "amorphous Ge₂₇Se₄₄.₅Te₂₈.₅", "family": "chalcogenide glasses", "design": {"Ge": 27, "As": 0, "Sb": 0, "Si": 0, "Ga": 0, "chalcogens": {"Se": 61, "Te": 39}}, "nominal_atomic_percent": {"Ge": 27, "Se": 44.53, "Te": 28.47}, "method": "One small cell of this glass, which a learned potential quenched from the melt. r²SCAN-D3 in the DFT code relaxed the atoms without spin, in a cell whose volume the potential had set, and HSE06 was run on the result. A gap lies between a cell's highest filled and lowest empty levels at Γ. The gap without tail states leaves about four orbitals per hundred atoms out of each band. The formation energy is from the elements' crystals, with no correction. The quench is many orders of magnitude faster than any real melt's, and the glass has no hydrogen or pores, so a deposited film may be denser or lighter. This composition may crystallise or unmix when it is really melted. In tests r²SCAN-D3 lowered the potential's resting cells by 20 to 75 meV/atom, so the potential's structures are approximate.", "check_against_measurements": "None of these values has been checked against measurements.", "atoms_in_the_cell": {"Ge": 22, "Se": 36, "Te": 23}, "shows_crystalline_order": false, "formation_energy_ev_per_atom": -0.091, "r2scan_gap_ev": 1.272, "r2scan_gap_without_tail_states_ev": 1.564, "hse06_gap_ev": 1.758, "hse06_gap_without_tail_states_ev": 2.07, "relaxation": {"converged": true, "steps": 32, "energy_change_ev": -2.95, "largest_force_left_ev_per_angstrom": 0.049}, "structure_from_the_learned_potential": {"cubic_cell_side_angstrom": 13.971, "positions_angstrom": {"Ge": [[13.896, 6.557, 11.366], [4.843, 12.928, 5.193], [12.246, 9.932, 11.476], [5.125, 11.751, 0.682], [5.686, 5.868, 3.663], [1.564, 13.473, 7.515], [2.187, 10.318, 9.485], [11.091, 8.75, 1.51], [5.151, 11.872, 11.026], [13.728, 1.219, 7.411], [6.655, 0.891, 2.255], [4.8, 13.224, 8.89], [12.665, 13.244, 13.512], [6.69, 3.484, 0.552], [13.658, 1.835, 3.727], [11.081, 1.832, 8.96], [11.421, 13.754, 2.987], [11.206, 3.951, 6.051], [4.214, 9.095, 2.054], [0.838, 1.462, 0.149], [8.11, 13.716, 9.872], [12.516, 7.073, 8.238]], "Se": [[0.363, 8.862, 11.945], [1.357, 2.596, 2.201], [4.133, 12.979, 12.879], [3.741, 4.539, 3.943], [5.57, 6.213, 9.701], [9.636, 13.072, 4.393], [2.55, 7.546, 1.354], [12.591, 1.643, 13.276], [11.522, 0.276, 7.21], [7.169, 12.668, 1.501], [13.558, 13.444, 4.02], [9.265, 9.638, 2.803], [13.348, 2.32, 9.492], [6.156, 1.097, 9.672], [8.633, 12.92, 7.691], [10.883, 12.585, 0.952], [9.894, 0.994, 10.844], [0.893, 13.062, 0.412], [3.287, 10.265, 7.207], [0.083, 3.036, 5.796], [3.448, 11.34, 2.34], [7.552, 4.972, 4.887], [11.454, 2.175, 2.921], [5.715, 9.478, 0.247], [4.89, 2.045, 1.184], [9.913, 3.718, 8.163], [12.494, 12.29, 11.328], [4.252, 9.716, 10.745], [11.513, 6.416, 6.168], [11.862, 6.003, 10.253], [8.284, 5.801, 12.057], [0.896, 7.175, 7.824], [6.581, 7.376, 11.489], [3.664, 0.518, 6.875], [8.461, 2.331, 1.639], [2.085, 12.896, 9.792]], "Te": [[1.828, 5.789, 9.758], [0.002, 5.193, 13.579], [6.425, 3.937, 6.926], [11.742, 9.643, 8.74], [8.399, 7.627, 7.202], [10.487, 10.703, 4.742], [7.097, 3.529, 11.954], [9.129, 8.961, 9.488], [2.869, 4.717, 13.117], [1.287, 11.324, 6.041], [13.34, 10.041, 1.936], [0.871, 8.129, 3.196], [2.494, 2.206, 12.218], [5.699, 7.926, 7.79], [3.797, 4.613, 6.488], [10.292, 9.067, 12.983], [11.166, 6.259, 2.339], [6.49, 1.015, 4.816], [7.703, 11.724, 11.51], [6.409, 11.646, 7.261], [6.445, 5.988, 1.194], [11.067, 5.231, 13.81], [5.267, 8.361, 4.322]]}}, "structure_relaxed_by_dft": {"cubic_cell_side_angstrom": 13.971, "positions_angstrom": {"Ge": [[0.343, 6.596, 11.689], [4.311, 13.489, 4.77], [12.506, 9.922, 11.679], [4.882, 11.263, 0.649], [5.686, 5.546, 3.82], [1.563, 13.8, 7.05], [1.97, 10.039, 9.228], [11.118, 8.776, 1.539], [4.974, 11.495, 10.931], [13.469, 1.161, 7.38], [6.612, 0.525, 1.883], [4.506, 13.234, 9.28], [12.717, 13.215, 13.733], [7.018, 3.216, 0.387], [13.373, 2.007, 3.832], [10.915, 1.81, 8.844], [11.186, 13.834, 3.084], [11.297, 4.439, 6.053], [4.158, 8.631, 2.103], [0.665, 1.592, 0.32], [7.718, 13.86, 9.714], [13.162, 7.466, 8.517]], "Se": [[0.606, 8.939, 12.234], [1.113, 2.794, 2.372], [3.76, 12.294, 12.825], [3.635, 4.491, 4.446], [6.263, 6.232, 9.458], [9.238, 13.126, 4.213], [2.423, 7.12, 1.481], [12.397, 1.561, 13.444], [11.291, 0.323, 7.015], [6.895, 12.167, 1.492], [13.338, 13.608, 4.126], [9.13, 9.38, 2.8], [13.191, 1.986, 9.58], [5.7, 1.171, 10.033], [7.899, 13.669, 7.392], [10.983, 12.409, 1.157], [9.672, 0.854, 10.654], [0.894, 13.217, 0.739], [3.252, 10.454, 7.047], [13.73, 3.192, 5.949], [3.299, 10.83, 2.388], [7.537, 4.838, 5.201], [11.159, 2.268, 3.042], [5.623, 9.046, 0.245], [5.19, 1.692, 0.345], [10.131, 3.935, 8.203], [12.705, 12.291, 11.558], [4.215, 9.378, 10.247], [12.275, 6.785, 6.423], [12.446, 6.105, 10.306], [8.383, 6.332, 12.272], [1.533, 7.661, 8.297], [6.324, 7.305, 11.56], [3.064, 1.253, 5.986], [8.62, 1.637, 1.194], [2.161, 13.513, 9.355]], "Te": [[2.61, 5.903, 10.632], [0.077, 5.096, 13.775], [6.318, 3.607, 7.102], [12.216, 9.909, 9.02], [9.163, 7.372, 6.837], [9.785, 10.706, 4.82], [7.939, 3.855, 12.005], [9.218, 9.296, 8.875], [3.469, 4.431, 12.848], [1.284, 11.511, 5.836], [13.364, 9.908, 2.309], [0.791, 7.784, 3.312], [2.277, 2.034, 12.305], [6.655, 8.201, 7.863], [4.021, 5.077, 6.885], [10.386, 9.173, 12.977], [10.817, 6.267, 2.183], [6.207, 1.325, 4.289], [7.569, 11.669, 11.151], [5.659, 12.22, 7.098], [6.609, 5.6, 1.412], [11.286, 5.054, 13.792], [5.429, 8.094, 4.292]]}}, "run_times": ["a learned potential's quench at 0.5 K/ps in LAMMPS, 4 melts to a run, 4 runs (400 atoms): 4,336 to 6,360 s each on 4 vCPUs (AMD EPYC).", "a learned potential's quench of 6 small cells in LAMMPS (81 atoms): 236 s on 4 vCPUs (AMD EPYC).", "r²SCAN-D3 relaxation, 6 runs (80 to 81 atoms): 302 to 842 s each on 16 vCPUs (AMD EPYC, Intel Xeon).", "r²SCAN-D3 single point, 6 runs (80 to 81 atoms): 10 to 39 s each on 16 vCPUs (AMD EPYC, Intel Xeon).", "HSE06 single point, 6 runs (80 to 81 atoms): 30 to 86 s each on 16 vCPUs (AMD EPYC, Intel Xeon)."]}